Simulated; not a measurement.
{"series": "Reactions of Ti(CH3)2Cp2 in the gas: exchange at Ti–Cp", "what_changes": "the other molecule", "about": "These values are gathered from the members' own records, and the series may have further members that aren't given here. A pair of members is compared in the methods that have both. The methods disagree on it if two put it in opposite orders, each by more than any stated margin, and it's otherwise too close to tell if one is within that margin. Signs are counted likewise. A percentage is null where the mean size is within the margin. Agreement between methods doesn't show that they're right.", "quantities": [{"quantity": "the reaction's enthalpy at 298 K, in kJ/mol", "methods_and_checks": ["Single points in def2-TZVPD in PySCF, on ωB97X-D3(BJ) structures (or in a few cases ωB97X-V's) that the learned potential OrbMol-v2 proposed, with harmonic thermal terms. Each is one reaction of free molecules in the gas, which was listed by rule, and the pair may react faster in another way. Against measurements on small molecules, ωB97M-V missed three of our five marks. Its reaction enthalpies are off by 7 kJ/mol on average (8%) in 27 cases with no transition metal, which passed, and by 20 (24%) in 14 with one, which missed. Its 16 rates of abstraction are off threefold on average, which passed. Its 12 other rates are off twentyfold, and their changes between like cases by 106%, which missed. The worst are its only two of transition metals: Ti(NMe2)4 with NH3 is ten million times too slow, for no known reason, and Fe(CO)4 with H2, which changes spin, 20,000 times too fast. Its 20 activation energies are off by 7 kJ/mol (42%), which missed. In that order CCSD(T), which lacks that Ti case, is off by 6%, 16%, elevenfold, eightfold and 21%. Four more cases have no calculated rate. Nearly all the rates are of silanes and germanes, and none is of Mo, W, Ru, Rh or Ir, nor of an exchange between centres, a silylation, an addition to an oxo or a transfer of O."], "members": [{"member": "Ti(CH3)2Cp2 + Al(CH3)3 → Ti(CH3)3Cp + Al(CH3)2Cp (Cp is cyclopentadienyl, C5H5)", "ωB97M-V": 93.1, "PW6B95-D3(BJ)": 99.1, "PBE0-D3(BJ)": 90.1, "r²SCAN-D4": 87.5}, {"member": "Ti(CH3)2Cp2 + AlCl3 → Ti(CH3)2CpCl + AlCpCl2 (Cp is cyclopentadienyl, C5H5)", "note": "Its own record has doubts.", "ωB97M-V": 28.9, "PW6B95-D3(BJ)": 28.6, "PBE0-D3(BJ)": 19.0, "r²SCAN-D4": 19.1}, {"member": "Ti(CH3)2Cp2 + AlH3 → TiH(CH3)2Cp + AlH2Cp (Cp is cyclopentadienyl, C5H5)", "ωB97M-V": 84.2, "PW6B95-D3(BJ)": 90.3, "PBE0-D3(BJ)": 80.7, "r²SCAN-D4": 80.0}, {"member": "Ti(CH3)2Cp2 + CH3OH → Ti(CH3O)(CH3)2Cp + CpH (Cp is cyclopentadienyl, C5H5)", "note": "Its own record has doubts.", "ωB97M-V": -5.6, "PW6B95-D3(BJ)": 6.8, "PBE0-D3(BJ)": -5.8, "r²SCAN-D4": -18.3}, {"member": "Ti(CH3)2Cp2 + HCOOH → Ti(HCOO)(CH3)2Cp + CpH (Cp is cyclopentadienyl, C5H5)", "note": "Its own record has doubts.", "ωB97M-V": -5.9, "PW6B95-D3(BJ)": 10.0, "PBE0-D3(BJ)": 1.3, "r²SCAN-D4": -11.9}, {"member": "Ti(CH3)2Cp2 + HCl → Ti(CH3)2CpCl + CpH (Cp is cyclopentadienyl, C5H5)", "note": "Its own record has doubts.", "ωB97M-V": -22.1, "PW6B95-D3(BJ)": -12.1, "PBE0-D3(BJ)": -25.9, "r²SCAN-D4": -32.0}, {"member": "Ti(CH3)2Cp2 + HI → Ti(CH3)2CpI + CpH (Cp is cyclopentadienyl, C5H5)", "ωB97M-V": -8.8, "PW6B95-D3(BJ)": -3.1, "PBE0-D3(BJ)": -17.9, "r²SCAN-D4": -18.7}, {"member": "Ti(CH3)2Cp2 + N2H4 → Ti(NH2NH)(CH3)2Cp + CpH (Cp is cyclopentadienyl, C5H5)", "ωB97M-V": 33.3, "PW6B95-D3(BJ)": 43.0, "PBE0-D3(BJ)": 31.4, "r²SCAN-D4": 21.0}, {"member": "Ti(CH3)2Cp2 + SiH4 → Ti(SiH3)(CH3)2Cp + CpH (Cp is cyclopentadienyl, C5H5)", "note": "Its own record has doubts.", "ωB97M-V": 168.0, "PW6B95-D3(BJ)": 178.2, "PBE0-D3(BJ)": 156.8, "r²SCAN-D4": 165.7}], "agreement": {"margin": 4.0, "all methods": {"on_each_member's_sign": {"agree": 6, "disagree": 2, "too_close_to_tell": 1}, "on_each_pair's_order": {"agree": 32, "disagree": 0, "too_close_to_tell": 4}}, "PW6B95-D3(BJ) against ωB97M-V": {"on_each_member's_sign": {"agree": 6, "disagree": 2, "too_close_to_tell": 1}, "on_each_pair's_order": {"agree": 33, "disagree": 0, "too_close_to_tell": 3}, "mean_difference": 8.41, "mean_absolute_difference_as_percent_of_the_mean_size": 17.0, "mean_absolute_difference_in_changes_between_members_as_percent_of_their_mean_size": 7.6}, "PBE0-D3(BJ) against ωB97M-V": {"on_each_member's_sign": {"agree": 8, "disagree": 0, "too_close_to_tell": 1}, "on_each_pair's_order": {"agree": 33, "disagree": 0, "too_close_to_tell": 3}, "mean_difference": -3.93, "mean_absolute_difference_as_percent_of_the_mean_size": 11.1, "mean_absolute_difference_in_changes_between_members_as_percent_of_their_mean_size": 9.2}, "r²SCAN-D4 against ωB97M-V": {"on_each_member's_sign": {"agree": 9, "disagree": 0}, "on_each_pair's_order": {"agree": 32, "disagree": 0, "too_close_to_tell": 4}, "mean_difference": -8.08, "mean_absolute_difference_as_percent_of_the_mean_size": 16.2, "mean_absolute_difference_in_changes_between_members_as_percent_of_their_mean_size": 6.1}}}, {"quantity": "the enthalpy of the fastest path's highest saddle over the free reactants at 298 K, in kJ/mol", "methods_and_checks": ["Single points in def2-TZVPD in PySCF, on ωB97X-D3(BJ) structures (or in a few cases ωB97X-V's) that the learned potential OrbMol-v2 proposed, with harmonic thermal terms. Each is one reaction of free molecules in the gas, which was listed by rule, and the pair may react faster in another way. Against measurements on small molecules, ωB97M-V missed three of our five marks. Its reaction enthalpies are off by 7 kJ/mol on average (8%) in 27 cases with no transition metal, which passed, and by 20 (24%) in 14 with one, which missed. Its 16 rates of abstraction are off threefold on average, which passed. Its 12 other rates are off twentyfold, and their changes between like cases by 106%, which missed. The worst are its only two of transition metals: Ti(NMe2)4 with NH3 is ten million times too slow, for no known reason, and Fe(CO)4 with H2, which changes spin, 20,000 times too fast. Its 20 activation energies are off by 7 kJ/mol (42%), which missed. In that order CCSD(T), which lacks that Ti case, is off by 6%, 16%, elevenfold, eightfold and 21%. Four more cases have no calculated rate. Nearly all the rates are of silanes and germanes, and none is of Mo, W, Ru, Rh or Ir, nor of an exchange between centres, a silylation, an addition to an oxo or a transfer of O."], "members": [{"member": "Ti(CH3)2Cp2 + AlCl3 → Ti(CH3)2CpCl + AlCpCl2 (Cp is cyclopentadienyl, C5H5)", "note": "Its own record has doubts.", "ωB97M-V": 22.5, "PW6B95-D3(BJ)": 25.5, "PBE0-D3(BJ)": 10.2, "r²SCAN-D4": 15.4}, {"member": "Ti(CH3)2Cp2 + AlH3 → TiH(CH3)2Cp + AlH2Cp (Cp is cyclopentadienyl, C5H5)", "ωB97M-V": 38.0, "PW6B95-D3(BJ)": 21.7, "PBE0-D3(BJ)": 29.5, "r²SCAN-D4": 32.8}, {"member": "Ti(CH3)2Cp2 + CH3OH → Ti(CH3O)(CH3)2Cp + CpH (Cp is cyclopentadienyl, C5H5)", "note": "Its own record has doubts.", "ωB97M-V": 80.4, "PW6B95-D3(BJ)": 88.2, "PBE0-D3(BJ)": 70.4, "r²SCAN-D4": 57.7}, {"member": "Ti(CH3)2Cp2 + HCOOH → Ti(HCOO)(CH3)2Cp + CpH (Cp is cyclopentadienyl, C5H5)", "note": "Its own record has doubts.", "ωB97M-V": 98.0, "PW6B95-D3(BJ)": 103.2, "PBE0-D3(BJ)": 83.2, "r²SCAN-D4": 67.8}, {"member": "Ti(CH3)2Cp2 + HCl → Ti(CH3)2CpCl + CpH (Cp is cyclopentadienyl, C5H5)", "note": "Its own record has doubts.", "ωB97M-V": 137.2, "PW6B95-D3(BJ)": 129.3, "PBE0-D3(BJ)": 124.9, "r²SCAN-D4": 116.8}, {"member": "Ti(CH3)2Cp2 + HI → Ti(CH3)2CpI + CpH (Cp is cyclopentadienyl, C5H5)", "ωB97M-V": 113.7, "PW6B95-D3(BJ)": 106.2, "PBE0-D3(BJ)": 104.9, "r²SCAN-D4": 106.3}, {"member": "Ti(CH3)2Cp2 + N2H4 → Ti(NH2NH)(CH3)2Cp + CpH (Cp is cyclopentadienyl, C5H5)", "ωB97M-V": 96.7, "PW6B95-D3(BJ)": 99.0, "PBE0-D3(BJ)": 71.6, "r²SCAN-D4": 58.3}, {"member": "Ti(CH3)2Cp2 + SiH4 → Ti(SiH3)(CH3)2Cp + CpH (Cp is cyclopentadienyl, C5H5)", "note": "Its own record has doubts.", "ωB97M-V": 215.6, "PW6B95-D3(BJ)": 189.9, "PBE0-D3(BJ)": 189.2, "r²SCAN-D4": 200.4}], "agreement": {"margin": 4.0, "all methods": {"on_each_member's_sign": {"agree": 8, "disagree": 0}, "on_each_pair's_order": {"agree": 24, "disagree": 0, "too_close_to_tell": 4}}, "PW6B95-D3(BJ) against ωB97M-V": {"on_each_member's_sign": {"agree": 8, "disagree": 0}, "on_each_pair's_order": {"agree": 25, "disagree": 0, "too_close_to_tell": 3}, "mean_difference": -4.89, "mean_absolute_difference_as_percent_of_the_mean_size": 9.4, "mean_absolute_difference_in_changes_between_members_as_percent_of_their_mean_size": 19.7}, "PBE0-D3(BJ) against ωB97M-V": {"on_each_member's_sign": {"agree": 8, "disagree": 0}, "on_each_pair's_order": {"agree": 26, "disagree": 0, "too_close_to_tell": 2}, "mean_difference": -14.8, "mean_absolute_difference_as_percent_of_the_mean_size": 14.7, "mean_absolute_difference_in_changes_between_members_as_percent_of_their_mean_size": 11.3}, "r²SCAN-D4 against ωB97M-V": {"on_each_member's_sign": {"agree": 8, "disagree": 0}, "on_each_pair's_order": {"agree": 26, "disagree": 0, "too_close_to_tell": 2}, "mean_difference": -18.3, "mean_absolute_difference_as_percent_of_the_mean_size": 18.3, "mean_absolute_difference_in_changes_between_members_as_percent_of_their_mean_size": 20.5}}}]}